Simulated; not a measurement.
{"property": "nucleation of a metal on a surface: a small cluster, flat against heaped", "metal": "Rh", "atoms": 3, "substrate": "Ag(111)", "series": ["Rh clusters on Ag(111), by the number of atoms", "Clusters of 3 atoms on Ag(111), by the metal", "Clusters of 3 Rh atoms, by the substrate"], "slab": "The slab was cut from the bulk crystal, and its lowest 32 atoms are held. Its cell has 64 atoms.", "method": "Plane-wave PAW DFT, with a dipole correction, a 3×3 k-mesh and 0.15 eV of Gaussian smearing, from which the energies are extrapolated to none. r²SCAN+rVV10 (cutoff 450 eV) chose the structures. RPBE (420 eV) and PBEsol (420 eV) relaxed those again wherever they give a value, with no wider search. Each of these has its own lattice constant. In the DFT code each final energy had a search for lower electronic states with collinear spins, which doesn't try every magnetic order. There is no spin–orbit, zero-point or thermal term, and no vibrations were calculated. The free atom is in each method's lowest state, which needn't be the real atom's.", "search": "The learned potentials PET-MAD-S v1.6.0 and PET-OMat-S v1.0.0 (with D3) relaxed 200 random, grown and altered starts, and any that split or came within 4.3 Å of its periodic image was dropped. r²SCAN+rVV10 at 450 eV on a 2×2 k-mesh shifted off Γ began to relax 8 of their low structures, and went on with 5, of which 3 had the full settings. A potential also chose some of the relaxations' steps, but every structure here ends on DFT's own forces (at most 0.06 eV/Å, or 0.08 in the other relaxed methods).", "definitions": "A cluster is heaped if an atom sits on top of others, or stands over 1.2 Å above one and clearly further from the slab, so an upright one counts. Any other is called flat, and can be tilted, puckered or even three-dimensional. Either may be a saddle. One under which a bond of the slab has parted counts apart, as reacted. Reactions, alloying and defects weren't searched for. But for their difference, the energies are of the lower of flat and heaped, and a positive binding is a gain.", "known_errors": "This method missed our own marks against measurements. In r²SCAN+rVV10, dimers' binding on metals had a median error of 47% (0.09 eV; always guessing the measured median gives 34%), too strong in 6 of 14, with the right sign in 10 of 11 changes over 0.1 eV. Lone atoms' binding, nearly all on metals, had a median error of 26% (0.53 eV; always guessing the measured median gives 15%), too strong in 21 of 26, with the right sign in 48 of 62 changes over 0.1 eV. Whether the flat cluster of six is the lower gave the observed wetting in 50 of 59 pairs, and wrongly said 'wets' in 9 and 'does not wet' in 0, while guessing that metals alone are wetted gets 50. No nitride, silica or passivated face was among these. A search of twice the effort from another seed, on 25 random pairs of this sort, ended over 0.1 eV lower for 8 of 129 structures and as much higher for 1 (by at most 1.2 eV, or 11% of that one's binding against free atoms). It found 6 forms that the first hadn't, and missed 3. With a denser mesh (and a metal one layer thicker) or a wider sheet, the binding per atom of 12 clusters of four against free atoms moved by at most 0.09 eV (2%). Heaped less flat moved by at most 0.11 eV (10% of its mean size), but for one case whose new search missed the lowest heap, by 2.0 eV.", "energies_eV": {"heaped less flat, for the whole cluster (positive if flat is lower)": {"r²SCAN+rVV10": 1.61, "PBEsol": 1.72}, "binding per atom, against lone adatoms": {"r²SCAN+rVV10": 0.99, "RPBE": 0.94, "PBEsol": 1.11}, "binding of the last atom, against a lone adatom": {"r²SCAN+rVV10": 1.6, "RPBE": 1.53, "PBEsol": 1.89}, "energy per atom over the bulk metal": {"r²SCAN+rVV10": 2.02, "RPBE": 1.79, "PBEsol": 2.17}, "binding per atom, against free atoms": {"r²SCAN+rVV10": 3.77, "RPBE": 3.19, "PBEsol": 4.51}}, "agreement_on_the_sign": {"heaped less flat, for the whole cluster (positive if flat is lower)": "all 2 methods agree", "binding per atom, against lone adatoms": "all 3 methods agree"}, "changes_of_form": ["In RPBE the heaped cluster became flat."], "structures_in_r²SCAN+rVV10": {"surface_cell_ang": [[11.53, 0.0], [5.77, 9.99]], "flat": {"shape": "planar", "raised_atoms": 0, "distances_between_neighbours_ang": [2.48, 2.48, 2.48], "each_atom's_nearest_in_the_slab_ang": ["Ag 2.63, Ag 2.72, Ag 2.95, Ag 2.98", "Ag 2.63, Ag 2.72, Ag 2.95, Ag 2.98", "Ag 2.63, Ag 2.72, Ag 2.95, Ag 2.98"], "heights_over_the_clean_slab's_highest_atom_but_H_ang": [2.01, 2.01, 2.01], "largest_move_of_a_slab_atom_but_H_ang": 0.3, "bader_charge_e": -0.2, "atoms'_Hirshfeld_moments_muB": [1.1, 1.1, 1.1], "moment_of_the_cell_muB": 3.3, "work_function_eV": 4.42, "binding_within_the_cluster_lifted_off_and_frozen_eV": 5.56, "binding_of_that_frozen_cluster_to_the_slab_eV": 5.74, "distance_to_its_periodic_image_ang": 9.4, "atoms_from_its_middle_ang": ["Rh -1.43 0.02 0.00", "Rh 0.70 -1.25 0.00", "Rh 0.73 1.23 0.00"], "nearest_slab_atoms_ang": ["Ag 1.50 2.62 -2.10", "Ag -3.02 -0.01 -2.09", "Ag 1.52 -2.61 -2.09", "Ag 0.00 0.00 -2.32", "Ag 2.78 0.00 -1.73", "Ag -1.39 -2.40 -1.73", "Ag -1.39 2.40 -1.73"]}, "heaped": {"shape": "planar", "raised_atoms": 1, "distances_between_neighbours_ang": [2.38, 2.38, 2.6], "each_atom's_nearest_in_the_slab_ang": ["Ag 2.68, Ag 2.68, Ag 2.73", "Ag 4.23", "Ag 2.67, Ag 2.68, Ag 2.73"], "heights_over_the_clean_slab's_highest_atom_but_H_ang": [2.03, 4.02, 2.03], "largest_move_of_a_slab_atom_but_H_ang": 0.15, "bader_charge_e": -0.1, "atoms'_Hirshfeld_moments_muB": [1.3, 1.7, 1.3], "moment_of_the_cell_muB": 4.5, "work_function_eV": 4.29, "binding_within_the_cluster_lifted_off_and_frozen_eV": 5.63, "binding_of_that_frozen_cluster_to_the_slab_eV": 4.06, "distance_to_its_periodic_image_ang": 8.9, "atoms_from_its_middle_ang": ["Rh 0.63 1.14 -0.66", "Rh 0.06 -0.03 1.33", "Rh -0.69 -1.11 -0.66"], "nearest_slab_atoms_ang": ["Ag -2.26 -0.36 -2.69", "Ag -0.83 2.12 -2.68", "Ag 0.75 -0.44 -2.82", "Ag 2.15 2.13 -2.70", "Ag -0.78 -2.93 -2.69"]}}, "lone_adatom": {"binding_against_the_free_atom_eV": {"r²SCAN+rVV10": 2.78, "RPBE": 2.25, "PBEsol": 3.4}, "in_r²SCAN+rVV10": {"each_atom's_nearest_in_the_slab_ang": ["Ag 2.63, Ag 2.64, Ag 2.64"], "heights_over_the_clean_slab's_highest_atom_but_H_ang": [1.96], "largest_move_of_a_slab_atom_but_H_ang": 0.08, "bader_charge_e": -0.04, "atoms'_Hirshfeld_moments_muB": [1.3], "moment_of_the_cell_muB": 1.3, "work_function_eV": 4.35}}, "free_atom's_unpaired_electrons": {"r²SCAN+rVV10": 3.0, "RPBE": 3.0, "PBEsol": 3.0}, "bulk_metal_cohesive_energy_eV": {"r²SCAN+rVV10": 5.79, "RPBE": 4.99, "PBEsol": 6.68}, "clean_slab_in_r²SCAN+rVV10": {"work_function_eV": 4.53}, "other_runs": "Those of the lone adatom, the clean slab and the other references are in this pair's record of two atoms, and each smaller cluster's in its own.", "run_times": ["search for a cluster's structures on the learned potential PET-MAD-S v1.6.0 (67 atoms): 494 s on 8 vCPUs (AMD EPYC).", "search for a cluster's structures on the learned potential PET-OMat-S v1.0.0 (67 atoms): 223 s on 8 vCPUs (AMD EPYC).", "r²SCAN+rVV10 points of a first look at a cluster (first steps chosen on PET-MAD-S v1.6.0, corrected to them), in the DFT code, 4 runs (67 atoms): 313 to 716 s each on 8 vCPUs (AMD EPYC, Intel Xeon).", "r²SCAN+rVV10 points of a first look at a cluster (first steps chosen on PET-OMat-S v1.0.0, corrected to them), in the DFT code, 4 runs (67 atoms): 224 to 1,262 s each on 8 vCPUs (AMD EPYC, Intel Xeon).", "r²SCAN+rVV10 points that relax a cluster, with the search for lower states (first steps chosen on PET-MAD-S v1.6.0, corrected to them), in the DFT code (67 atoms): 1,181 s on 16 vCPUs (Intel Xeon).", "r²SCAN+rVV10 points that relax a cluster, with the search for lower states (first steps chosen on PET-OMat-S v1.0.0, corrected to them), in the DFT code, 2 runs (67 atoms): 1,366 to 2,697 s each on 16 vCPUs (AMD EPYC).", "RPBE points that relax a cluster, with the search for lower states (first steps chosen on PET-MAD-S v1.6.0, corrected to them), in the DFT code (67 atoms): 705 s on 16 vCPUs (Intel Xeon).", "PBEsol points that relax a cluster, with the search for lower states (first steps chosen on PET-MAD-S v1.6.0, corrected to them), in the DFT code (67 atoms): 422 s on 16 vCPUs (AMD EPYC).", "r²SCAN+rVV10 single points of a cluster lifted off its slab, with the search for lower states, in the DFT code, 2 runs (3 atoms): 225 to 228 s each on 8 vCPUs (Intel Xeon).", "RPBE points that relax a cluster, with the search for lower states (first steps chosen on PET-OMat-S v1.0.0, corrected to them), in the DFT code (67 atoms): 965 s on 16 vCPUs (AMD EPYC).", "PBEsol points that relax a cluster, with the search for lower states (first steps chosen on PET-OMat-S v1.0.0, corrected to them), in the DFT code (67 atoms): 733 s on 16 vCPUs (Intel Xeon)."]}